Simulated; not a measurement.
{"formula": "CaTi(PO4)2", "space_group": "C2/c", "property": "elastic stiffness", "method": {"name": "r²SCAN, from the stresses under strains of about 1% with the atoms relaxed, at 0 K", "program": "dft", "known_error": "In our tests of r²SCAN on semiconductors and insulators without moments, the bulk modulus was typically 6% from the measured one (167 crystals), and the shear modulus 4%, mostly too high (57)."}, "notes": ["The constants are the independent ones, in Voigt's notation, with x along a and y in the plane of a and b.", "The first three moduli are a polycrystal's, as Hill's means of Reuss's and Voigt's bounds, and they give the sound speeds and the Debye temperature. The hydrostatic bulk modulus is a single crystal's, in the limit of zero pressure. The minimum conductivity is Cahill's estimate of what vibrations alone would carry in the same solid fully disordered, at high temperature, and isn't the crystal's.", "An elastically stable crystal can still have unstable vibrations.", "The remaining notes are on the crystal's structure and ground state.", "In a wide-gap oxide of Ti, V, Nb, Ta, Mo or W, the gap in r²SCAN is typically 0 to 15% below the measured edge of absorption, by our tests."], "values": {"bulk_modulus_GPa": 79.3, "shear_modulus_GPa": 52.3, "young_modulus_GPa": 129, "poisson_ratio": 0.23, "elastically_stable": true, "elastic_constants_GPa": {"C11": 101, "C12": 43.5, "C13": 33.5, "C22": 224, "C23": 80.6, "C33": 135, "C44": 80.7, "C55": 43.4, "C66": 52.3, "C15": 3.8, "C25": 9.9, "C35": -4.3, "C46": 13.8}, "density_g_per_cm3": 3.17, "hydrostatic_bulk_modulus_GPa": 72.5, "bulk_modulus_bounds_GPa": [72.5, 86.1], "shear_modulus_bounds_GPa": [49.2, 55.4], "universal_anisotropy_index": 0.83, "bulk_over_shear_modulus": 1.52, "young_moduli_along_x_y_z_GPa": [88.9, 167, 101], "linear_compressibilities_along_x_y_z_per_TPa": [7.85, 1.28, 4.67], "longitudinal_sound_speed_km_per_s": 6.86, "transverse_sound_speed_km_per_s": 4.06, "mean_sound_speed_km_per_s": 4.5, "debye_temperature_K": 583, "minimum_lattice_thermal_conductivity_W_per_m_K": 1.6}, "structure": {"cell": {"a": 15.896, "b": 5.19, "c": 7.981, "beta": 117.79}, "sites": [["Ca", "4e", 0, 0.6664, 0.25], ["Ti", "4c", 0.25, 0.25, 0], ["P", "8f", 0.1371, 0.2339, 0.2511], ["O", "8f", 0.0405, 0.2819, 0.0874], ["O", "8f", 0.1385, 0.0269, 0.8477], ["O", "8f", 0.16, 0.4576, 0.3968], ["O", "8f", 0.2181, 0.2265, 0.1979]], "relaxed_in": "r²SCAN", "starting_structure": "a guess, made by putting other elements into another crystal's structure, and relaxing or resizing it with learned potentials"}, "ground_state": {"method": "r²SCAN", "program": "dft", "energy_above_hull_meV_per_atom": 5, "magnetic_order": "none"}, "run_times": {"this_property": ["r²SCAN relaxation in a fixed cell for the elastic constants, 9 runs (24 atoms, 72 k-points): from 10 s (2 steps) to 31 s (5 steps) on 16 vCPUs, summing to 3.0 min."]}}